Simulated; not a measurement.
{"subject": "Segregation of Ag to the Σ9 (111)/(-1-15)[1-10] asymmetric tilt boundary of Cu (fcc)", "series": ["Guests at the Σ9 (111)/(-1-15)[1-10] asymmetric tilt boundary of Cu (fcc), in which the guest changes", "Ag at the grain boundaries of Cu (fcc), in which the boundary changes", "Ag at the Σ9 (111)/(-1-15)[1-10] asymmetric tilt boundary of fcc metals, in which the host changes"], "method": "Plane-wave PAW r²SCAN, at a cutoff of 450 eV, with no spin–orbit coupling, zero-point energy or entropy. The periodic cell has 216 sites and one guest for every 1.00 nm² of the boundary, 7.6 Å from its images. Its size is fixed, and its second boundary, whose atoms are held, is 13.3 Å away. The learned potential PET-MAD proposed forms at the boundary from 36 starts. r²SCAN relaxed 7 of those forms, mostly the likeliest to be lowest. The perfect crystal, in a cell of 108 sites, was searched likewise. The starts had the guest both on sites and in holes, and an atom that it replaces goes to the perfect crystal. A guest beside a vacancy wasn't tried, and a large one may lie lower there. Relaxations ran to 0.015 eV/Å, looser than the program's default, on 3 k-points with a Gaussian smearing of 0.25 eV. Each energy is a single point on 24 k-points, at a smearing of 0.15 eV, with a search for lower electronic states, extrapolated to no smearing. In those the program solves a few k-points and interpolates to the rest, which isn't its default, and the search's trials take a coarser mesh. The other cells' meshes are about as dense. The other methods are such single points on r²SCAN's lowest structures, scaled to their own volume of Cu: PBEsol (360 eV, lengths × 0.9964) and RPBE (360 eV, lengths × 1.0269). Neighbours are an element's atoms up to 1.25 times as far as its nearest. A segregation energy is a form's energy less that of the guest's lowest form in the perfect crystal, so a negative one means that the boundary binds it. Whether the guest would dissolve or precipitate isn't tested.", "known_errors": "In our tests on 14 cases in metals, twice the area moved the lowest segregation energy by 0.04 eV on average (6% of the mean size, and at most 0.20 eV), and the change in the work of separation by 0.05 eV on average (5% of the mean size, and at most 0.39 eV). Harder searches on other potentials found a form over 0.05 eV lower, in the bulk or at the boundary, in none of 40 random cases, and on the faces in 1 of 40.", "lab_check": "This sort missed its lab check, of segregation energies in metals. Differences between guests' enthalpies in one metal were off by 0.43 eV, or 139% of their measured size. The median of three of our higher-energy boundaries stood for a polycrystal. Ours is the lowest site's energy at 0 K, while a measurement is made hot, and averages over many sites.", "clean_boundary": {"method": "r²SCAN", "crystal": "fcc", "sigma": 9, "disorientation_deg": 38.94, "energy_J_m2": 0.731, "excess_volume_A": 0.14, "work_of_separation_J_m2": 2.71, "roomiest_hole_radius_A": 1.91, "roomiest_hole_radius_in_the_bulk_A": 1.79, "repeat_in_coincidence_cells": 2, "found_by": "A search of 11,649 trials on interatomic potentials, ranked by the learned PET-MAD, varied the grains' slide, the boundary's number of atoms and its repeat, at the crystal's composition. r²SCAN relaxed the lowest candidates, and this is the lowest of those that ended soundly, or the simplest that ties with it. Another form lies within 3% of its energy. A candidate whose thin grains transformed to their middles fell lower, so this form is metastable in this cell."}, "in_the_perfect_crystal": [{"form": "in place of Cu", "r²SCAN": {"site_without_the_guest": {"neighbours": "12 Cu at a mean 2.53 Å", "Voronoi_volume_A3": 11.4}, "guest_to_neighbours_A": {"Cu": [2.59, 2.59, 2.59, 2.59, 2.59, 2.59, 2.59, 2.59, 2.59, 2.59, 2.59, 2.59]}, "guest_Voronoi_volume_A3": 12.3, "largest_move_of_the_host_A": 0.06, "guest_Bader_charge_e": -0.17}}], "at_the_boundary": [{"form": "in place of Cu, 1.1 Å from the plane (the roomiest site)", "such_places_per_nm2": 3.01, "r²SCAN": {"site_without_the_guest": {"neighbours": "13 Cu at a mean 2.64 Å", "Voronoi_volume_A3": 12.6}, "guest_to_neighbours_A": {"Cu": [2.58, 2.58, 2.6, 2.6, 2.67, 2.67, 2.67, 2.68, 2.81, 2.81, 2.83, 2.84, 2.92, 3.14]}, "guest_Voronoi_volume_A3": 13.6, "largest_move_of_the_host_A": 0.16, "guest_Bader_charge_e": -0.14, "segregation_energy_eV": -0.44}}, {"form": "in place of Cu, 1.0 Å from the plane", "such_places_per_nm2": 3.01, "r²SCAN": {"site_without_the_guest": {"neighbours": "13 Cu at a mean 2.64 Å", "Voronoi_volume_A3": 12.4}, "guest_to_neighbours_A": {"Cu": [2.55, 2.55, 2.57, 2.57, 2.62, 2.62, 2.65, 2.65, 2.81, 2.81, 2.85, 2.86, 3.03, 3.05]}, "guest_Voronoi_volume_A3": 13.3, "largest_move_of_the_host_A": 0.15, "guest_Bader_charge_e": -0.14, "segregation_energy_eV": -0.33}}, {"form": "in place of Cu, 1.2 Å from the plane", "such_places_per_nm2": 3.01, "r²SCAN": {"site_without_the_guest": {"neighbours": "13 Cu at a mean 2.63 Å", "Voronoi_volume_A3": 12.3}, "guest_to_neighbours_A": {"Cu": [2.51, 2.55, 2.55, 2.58, 2.58, 2.66, 2.67, 2.78, 2.78, 2.81, 2.81, 2.84, 2.88]}, "guest_Voronoi_volume_A3": 13.3, "largest_move_of_the_host_A": 0.13, "guest_Bader_charge_e": -0.12, "segregation_energy_eV": -0.32}}, {"form": "in place of Cu, 1.4 Å from the plane", "such_places_per_nm2": 3.01, "r²SCAN": {"site_without_the_guest": {"neighbours": "12 Cu at a mean 2.59 Å", "Voronoi_volume_A3": 12.1}, "guest_to_neighbours_A": {"Cu": [2.51, 2.56, 2.57, 2.58, 2.58, 2.66, 2.67, 2.73, 2.74, 2.84, 2.84, 2.85, 2.92]}, "guest_Voronoi_volume_A3": 13.3, "largest_move_of_the_host_A": 0.21, "guest_Bader_charge_e": -0.12, "segregation_energy_eV": -0.3}}, {"form": "in place of Cu, 3.2 Å from the plane", "such_places_per_nm2": 3.01, "r²SCAN": {"site_without_the_guest": {"neighbours": "12 Cu at a mean 2.59 Å", "Voronoi_volume_A3": 12.1}, "guest_to_neighbours_A": {"Cu": [2.5, 2.55, 2.55, 2.58, 2.58, 2.68, 2.68, 2.72, 2.72, 2.8, 2.81, 2.81, 2.92]}, "guest_Voronoi_volume_A3": 13.1, "largest_move_of_the_host_A": 0.17, "guest_Bader_charge_e": -0.13, "segregation_energy_eV": -0.28}}, {"form": "in place of Cu, 3.4 Å from the plane", "such_places_per_nm2": 3.01, "r²SCAN": {"site_without_the_guest": {"neighbours": "12 Cu at a mean 2.56 Å", "Voronoi_volume_A3": 11.9}, "guest_to_neighbours_A": {"Cu": [2.5, 2.55, 2.55, 2.58, 2.58, 2.67, 2.67, 2.7, 2.7, 2.7, 2.77, 2.77]}, "guest_Voronoi_volume_A3": 13.0, "largest_move_of_the_host_A": 0.23, "guest_Bader_charge_e": -0.14, "segregation_energy_eV": -0.2}}, {"form": "in place of Cu, 0.4 Å from the plane (the tightest site)", "such_places_per_nm2": 3.01, "r²SCAN": {"site_without_the_guest": {"neighbours": "11 Cu at a mean 2.47 Å", "Voronoi_volume_A3": 11.0}, "guest_to_neighbours_A": {"Cu": [2.5, 2.5, 2.5, 2.5, 2.54, 2.54, 2.56, 2.56, 2.56, 2.62, 2.62]}, "guest_Voronoi_volume_A3": 12.1, "largest_move_of_the_host_A": 0.12, "guest_Bader_charge_e": -0.21, "segregation_energy_eV": 0.24}}], "lowest_form": {"segregation_energy_eV": {"r²SCAN": -0.44, "PBEsol": -0.43, "RPBE": -0.37}, "agreement": "The methods agree on the sign. In r²SCAN, PBEsol and RPBE the boundary binds the guest. They span 0.07 eV, or 16% of the largest."}, "cohesion": {"method": "The cell is parted at the weakest cut that was found for the clean boundary (others may be as weak) by 13 Å of vacuum, with a dipole correction, and relaxed. The change in the work of separation is the guest's energy on the faces less that in its lowest form at the boundary (Rice and Wang's measure), so a positive one strengthens it and a negative one embrittles it. This is ideal brittle parting, with no plasticity, and it matters only as far as the guest gathers there. r²SCAN relaxed 7 of the potential's forms on the faces.", "lab_check": "This sort passed its lab check, of the sign of a guest's effect on cohesion in metals. Most of those measurements are loose, and the size of the change is unchecked.", "with_the_guest_in_its_lowest_form_on_or_just_under_either_face": {"form": "in place of Cu, in the outermost plane of a face", "r²SCAN": {"site_without_the_guest": {"neighbours": "8 Cu at a mean 2.53 Å"}, "guest_to_neighbours_A": {"Cu": [2.59, 2.6, 2.65, 2.68, 2.68, 2.7, 2.7, 2.7]}, "largest_move_of_the_host_A": 0.09, "guest_Bader_charge_e": -0.09, "change_in_work_function_eV": -0.03, "segregation_energy_eV": -0.77}, "change_in_work_of_separation_eV_per_guest": {"r²SCAN": -0.33, "PBEsol": -0.28, "RPBE": -0.29}, "at_this_coverage": {"r²SCAN": {"J_m2": -0.05, "percent_of_the_clean_work": -2.0}}, "agreement": "The methods agree on the sign. In r²SCAN, PBEsol and RPBE it lowers the work of separation of the boundary. They span 0.05 eV, or 15% of the largest."}, "with_the_guest_left_where_that_cut_finds_it": {"form": "in place of Cu, 0.3 Å beyond the outermost plane of a face", "r²SCAN": {"site_without_the_guest": {"neighbours": "9 Cu at a mean 2.52 Å"}, "guest_off_that_site_A": 0.33, "guest_to_neighbours_A": {"Cu": [2.59, 2.59, 2.62, 2.62, 2.62, 2.62, 2.75, 2.75, 2.75]}, "largest_move_of_the_host_A": 0.1, "guest_Bader_charge_e": -0.13, "change_in_work_function_eV": -0.02, "segregation_energy_eV": -0.6}, "change_in_work_of_separation_eV_per_guest": {"r²SCAN": -0.15, "PBEsol": -0.12, "RPBE": -0.14}, "at_this_coverage": {"r²SCAN": {"J_m2": -0.02, "percent_of_the_clean_work": -0.9}}, "agreement": "The methods agree on the sign. In r²SCAN, PBEsol and RPBE it lowers the work of this parting, which isn't the easiest. They span 0.03 eV, or 20% of the largest."}}, "structure": {"about": "The lowest form at the boundary, relaxed in r²SCAN, in Å, from the guest outwards. The boundary is normal to z.", "cell": [[7.585, 0.0, 0.0], [0.0, 13.138, 0.0], [0.0, 6.147, 25.054]], "atoms": "Ag 0.00 0.00 0.00; Cu -2.58 -0.03 -0.03; Cu 2.58 -0.03 -0.03; Cu 1.29 2.19 -0.56; Cu -1.30 2.18 -0.56; Cu -1.28 -2.29 -0.48; Cu 1.29 -2.29 -0.48; Cu -1.29 -1.48 1.81; Cu 1.30 -1.48 1.81; Cu 1.27 0.62 -2.43; Cu -1.28 0.62 -2.43; Cu 1.27 0.93 2.36; Cu -1.28 0.93 2.36; Cu 0.00 -1.54 -2.48; Cu -0.01 2.82 1.39; Cu 0.00 2.85 -2.57; Cu 2.52 -1.53 -2.48; Cu -2.53 -1.53 -2.48; Cu 0.00 -0.71 3.84; Cu 2.52 2.84 1.40; Cu -2.53 2.84 1.40; Cu 3.79 2.13 -0.53; Cu -1.26 -3.98 1.42; Cu 1.27 -3.98 1.42; Cu 0.00 4.39 -0.54; Cu -3.79 -1.46 1.78; Cu -3.79 -2.25 -0.48; Cu 0.00 -4.44 -0.59; Cu 0.00 -3.10 3.28; Cu 3.79 0.92 2.30; Cu 3.79 0.60 -2.40; Cu 2.53 2.85 -2.57; Cu -2.54 2.85 -2.57; Cu 2.53 -0.71 3.85; Cu -2.54 -0.71 3.85; Cu 1.26 -3.72 -2.59; Cu -1.27 -3.72 -2.59; Cu -0.01 1.35 -4.53; Cu 1.26 -0.83 -4.54; Cu -1.27 -0.83 -4.54; Cu -0.01 1.64 4.52; Cu 1.25 3.39 3.39; Cu -1.27 3.39 3.39; Cu -2.53 4.39 -0.54; Cu 2.54 4.39 -0.54; Cu -2.53 -4.44 -0.59; Cu 2.54 -4.44 -0.59; Cu -2.53 -3.10 3.28; Cu 2.53 -3.10 3.28; Cu 2.52 1.35 -4.53; Cu -2.54 1.35 -4.53; Cu 1.26 5.02 1.54; Cu -1.27 5.02 1.54; Cu 2.52 1.64 4.52; Cu -2.54 1.64 4.52; Cu -0.01 -3.01 -4.60; Cu -3.79 -3.96 1.41; Cu 1.26 5.06 -2.57; Cu -1.27 5.06 -2.57; Cu 3.79 -3.72 -2.58; Cu 1.26 -2.41 5.27; Cu -1.27 -2.41 5.27; Cu 1.26 3.57 -4.60; Cu -1.27 3.57 -4.60; Cu 3.78 -0.83 -4.53; Cu 2.52 -3.01 -4.60; Cu -2.54 -3.01 -4.60; Cu 1.26 -0.01 5.92; Cu -1.27 -0.01 5.92; Cu 3.78 3.39 3.39; Cu 0.00 -5.99 2.10; Cu 0.00 -5.94 -2.53; Cu 3.78 5.03 1.54; Cu -0.01 -0.11 -6.61; Cu -1.26 -6.54 -0.33; Cu 1.27 -6.54 -0.33; Cu 1.26 -4.96 4.30; Cu -1.27 -4.96 4.30; Cu -0.01 4.17 5.36; Cu 2.53 -5.98 2.10; Cu -2.53 -5.98 2.10; Cu 3.79 5.06 -2.57; Cu 3.79 -2.41 5.27; Cu 2.52 -5.94 -2.53; Cu -2.53 -5.94 -2.53; Cu 3.78 3.57 -4.61; Cu 3.78 0.00 5.93; Cu 1.26 2.08 -6.60; Cu -1.27 2.08 -6.60; Cu -1.26 5.79 3.85; Cu 1.26 -5.21 -4.62; Cu 1.27 5.79 3.85; Cu 2.52 -0.11 -6.61; Cu -1.27 -5.21 -4.62; Cu -2.54 -0.11 -6.61; Cu 1.25 2.43 6.57; Cu -1.28 2.43 6.57; Cu 1.26 -2.30 -6.62; Cu -1.27 -2.30 -6.62; Cu 2.52 4.17 5.35; Cu -2.53 4.17 5.35; Cu -0.01 -1.67 7.31; Cu -3.79 -6.54 -0.33; Cu 3.79 -4.96 4.30; Cu -0.01 -4.19 6.43; Cu 3.78 2.08 -6.60; Cu 2.52 -1.67 7.31; Cu 3.78 -5.20 -4.62; Cu -2.54 -1.67 7.31; Cu -0.01 4.28 -6.67; Cu -3.79 5.79 3.85; Cu 3.78 2.43 6.57; Cu 3.78 -2.30 -6.62; Cu -0.01 0.75 7.96; Cu -0.01 -4.48 -6.68; Cu 2.52 -4.19 6.43; Cu -2.54 -4.19 6.43; Cu 2.52 4.28 -6.67; Cu -2.54 4.28 -6.67; Cu 2.52 0.76 7.96; Cu -2.54 0.76 7.96; Cu 2.52 -4.48 -6.68; Cu -2.54 -4.48 -6.68; Cu -0.01 -7.38 -4.64; Cu -0.01 -1.59 -8.63; Cu 1.25 0.62 -8.69; Cu -1.28 0.62 -8.69; Cu -0.01 6.57 5.88; Cu 1.26 4.92 7.40; Cu -1.27 4.92 7.40; Cu 2.52 -7.38 -4.65; Cu -2.54 -7.38 -4.65; Cu -0.01 2.77 -8.67; Cu 2.52 -1.59 -8.63; Cu -2.54 -1.59 -8.63; Cu -0.01 3.15 8.60; Cu 2.52 6.57 5.88; Cu -2.53 6.57 5.88; Cu 1.25 -3.45 8.47; Cu -1.28 -3.45 8.47; Cu 2.52 2.77 -8.67; Cu -2.54 2.77 -8.67; Cu 3.78 0.62 -8.69; Cu 1.25 -0.88 9.37; Cu 2.52 3.15 8.60; Cu -1.27 -0.88 9.37; Cu -2.54 3.15 8.60; Cu 1.26 -6.65 -6.73; Cu -1.27 -6.65 -6.73; Cu 1.25 -3.78 -8.72; Cu -1.28 -3.78 -8.72; Cu 3.78 4.92 7.40; Cu 3.78 -3.45 8.47; Cu 3.78 -0.88 9.37; Cu 3.78 -6.65 -6.73; Cu 1.25 1.46 10.04; Cu -1.28 1.46 10.04; Cu 3.78 -3.78 -8.72; Cu -0.01 -5.91 -8.85; Cu 1.25 -0.89 -10.64; Cu -1.28 -0.89 -10.64; Cu -0.01 -2.66 10.43; Cu 3.78 1.46 10.04; Cu 1.25 7.29 7.95; Cu -1.28 7.29 7.95; Cu -0.02 1.22 -10.86; Cu 2.52 -5.91 -8.85; Cu -2.54 -5.91 -8.85; Cu 2.52 -2.66 10.43; Cu -2.54 -2.66 10.43; Cu -0.01 5.69 9.54; Cu -0.02 -3.07 -10.72; Cu 2.51 1.22 -10.86; Cu -2.54 1.22 -10.86; Cu 1.25 3.44 -10.69; Cu -1.28 3.44 -10.69; Cu 3.78 -0.89 -10.64; Cu 1.25 3.85 10.58; Cu -1.28 3.85 10.58; Cu 2.52 5.69 9.54; Cu -2.54 5.69 9.54; Cu 3.78 7.29 7.95; Cu 2.51 -3.07 -10.72; Cu -2.54 -3.07 -10.72; Cu -0.02 -0.15 11.59; Cu 3.78 3.44 -10.69; Cu 2.51 -0.15 11.59; Cu -2.54 -0.15 11.59; Cu 3.78 3.85 10.58; Cu 1.25 -8.14 -8.72; Cu -1.28 -8.14 -8.72; Cu -0.02 2.24 12.08; Cu 1.25 -5.27 -11.16; Cu -1.28 -5.27 -11.16; Cu 3.78 -8.14 -8.72; Cu 2.51 2.24 12.08; Cu -2.54 2.24 12.08; Cu 1.25 -2.09 12.40; Cu -1.28 -2.09 12.40; Cu -0.02 8.08 9.98; Cu 3.78 -5.27 -11.16; Cu -0.02 -7.42 -10.75; Cu 2.51 8.08 9.98; Cu -2.55 8.08 9.98; Cu 3.78 -2.09 12.40; Cu -0.02 4.73 12.42; Cu 2.51 -7.42 -10.75; Cu -2.54 -7.42 -10.75; Cu 2.51 4.73 12.42; Cu -2.54 4.73 12.42; Cu 1.25 6.75 11.76; Cu -1.28 6.75 11.76; Cu 3.78 6.75 11.76; Cu -0.02 8.87 12.29; Cu 2.51 8.87 12.29; Cu -2.54 8.87 12.29"}, "run_times": ["relaxations with the learned potential PET-MAD, which propose the guest's sites, 3 runs (108 to 216 atoms): 132 to 413 s each on 16 vCPUs (AMD EPYC, Intel Xeon).", "r²SCAN relaxation, 4 runs (108 to 109 atoms): 87 to 290 s each on 8 vCPUs (AMD EPYC).", "r²SCAN single point, with a search for lower electronic states, in the DFT code (108 atoms): 354 s on 16 vCPUs (AMD EPYC).", "r²SCAN single point, with a search for lower electronic states, in the DFT code, 3 runs (108 to 216 atoms): 40 to 88 s each on one H200.", "PBEsol stresses of the perfect crystal, for its lattice, in the DFT code (1 atoms): 4 s on 16 vCPUs (AMD EPYC).", "PBEsol single point, with a search for lower electronic states, in the DFT code, 2 runs (108 atoms): 292 to 319 s each on 8 vCPUs (AMD EPYC).", "RPBE stresses of the perfect crystal, for its lattice, in the DFT code (1 atoms): 5 s on 16 vCPUs (AMD EPYC).", "RPBE single point, with a search for lower electronic states, in the DFT code, 2 runs (108 atoms): 348 to 466 s each on 8 vCPUs (AMD EPYC).", "r²SCAN relaxation (216 atoms): 10 s on one H200.", "r²SCAN relaxation, 16 runs (216 to 217 atoms): 202 to 1,294 s each on 16 vCPUs (AMD EPYC, Intel Xeon).", "r²SCAN single point, with a search for lower electronic states, in the DFT code, 7 runs (216 atoms): 787 to 2,723 s each on 32 vCPUs (AMD EPYC 9755, Intel Xeon).", "PBEsol single point, with a search for lower electronic states, in the DFT code, 2 runs (216 atoms): 782 to 1,114 s each on 16 vCPUs (AMD EPYC, Intel Xeon).", "RPBE single point, with a search for lower electronic states, in the DFT code (216 atoms): 1,277 s on 16 vCPUs (Intel Xeon Platinum 8488C).", "RPBE single point, with a search for lower electronic states, in the DFT code, 2 runs (216 atoms): 25 to 34 s each on one H200.", "r²SCAN relaxation (216 atoms): 18 s on one H100.", "r²SCAN single point, with a search for lower electronic states, in the DFT code, 3 runs (216 atoms): 86 to 107 s each on one H100.", "PBEsol single point, with a search for lower electronic states, in the DFT code, 2 runs (216 atoms): 35 to 44 s each on one H100.", "PBEsol single point, with a search for lower electronic states, in the DFT code (216 atoms): 34 s on one H200.", "RPBE single point, with a search for lower electronic states, in the DFT code, 2 runs (216 atoms): 42 s each on one H100."]}